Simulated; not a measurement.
{"material": "F-43m InAs(111)A on R-3c Al₂O₃(0001)", "family": "junctions of semiconductors and insulators", "design": {"substrate": "Al2O3", "film": "InAs", "fit": 1}, "method": "One abrupt interface between two stoichiometric slabs in vacuum, at 0 K, with the film strained to the substrate. Indices are on the axes of each space group's standard setting. Each crystal was relaxed beforehand in r²SCAN+rVV10 in VASP. The learned potential PET-MAD ranked its faces and endings, and with D3 chose the arrangement, and but for magnetic metals and some other magnets set the film's thinning and inner displacements and each slab's far face, which DFT holds as they are. r²SCAN+rVV10 in our DFT code (PAW, 480 eV, dipole correction) relaxed up to 6 Å on each side of the interface, and the same atoms of each slab alone, for up to three pairs of endings. The values are those of the pair with the highest work of separation less the cost of its two cuts, which is the potential's less what the bare slabs gain in DFT. Band edges are those of the unstrained bulk crystals in HSE06, plus any spin–orbit shift from r²SCAN in VASP, lined up by the atoms' potentials in each slab's middle, and followed to the interface along any field there.", "check_against_measurements": {"summary": "The valence offsets were compared with published measurements on 103 pairs, whatever face was measured, and the conduction offsets on 40, many of them derived from measured gaps. They were 0.91 and 0.93 eV off (root mean square). Half of the valence offsets were within 0.38 eV, but 19 missed by over 1 eV, and the worst by 3.9 eV. Sorted afterwards, those with a face that is said to be made neutral by a partly filled plane, or with a warning of a field, did no better than predicting no change, and those with a gap of over 6 eV were about 1.2 eV off. The work and the dipole are unchecked. About a fifth of the library was added after this comparison: most of its magnets, ordered alloys and semimetals, every crystal of over 24 atoms, and those with Pr, Nd or a noble gas.", "properties": {"valence offset": {"bar": "missed, with a mean error in a change of 0.92 eV, against a bar of 0.35 and 1.76 for predicting no change", "least_change_taken_as_resolved": "0.95 eV"}, "conduction offset": {"bar": "missed, with a mean error in a change of 0.70 eV, against a bar of 0.35 and 1.42 for predicting no change", "least_change_taken_as_resolved": "0.95 eV"}}}, "known_limit": "Our DFT code often warns that a k-mesh, which is shifted off Γ, lacks the crystal's symmetry. For 107 bulk crystals with that warning, the HSE06 gaps were within 0.1 eV of VASP's. Its effect on the slabs is untested.", "warnings": ["Nothing tests how far the two crystals would react in time, or whether this interface could be grown. Other faces, endings or oxygen contents can give very different values."], "caution": "Some of these results are doubtful; see the notes after them.", "substrate": {"formula": "Al2O3", "space_group": "R-3c", "lattice_lengths_A": [4.749, 4.749, 12.952], "face": "(0001)", "cells_in_the_ending": 1, "outer_planes_before_relaxing": "Al, O₃ at 0.8 Å, Al at 1.7 Å, Al at 2.2 Å", "on_the_relaxed_bare_face": "each element's outermost atom lies at a depth of 0.0 Å for Al and 0.2 Å for O", "hse06_gap_eV": 8.2, "r2scan_rvv10_gap_without_spin_orbit_coupling_eV": 7.18, "spin_orbit_coupling_included": false, "bare_ionisation_energy_eV": 7.6, "bare_electron_affinity_eV": -0.59}, "film": {"formula": "InAs", "space_group": "F-43m", "lattice_lengths_A": [6.088, 6.088, 6.088], "face": "(111)A", "cells_in_the_ending": 4, "outer_planes_before_relaxing": "In₃, As₄ at 0.9 Å", "on_the_relaxed_bare_face": "each element's outermost atom lies at a depth of 0.0 Å for In and 0.1 Å for As", "note": "The lattice lengths are the unstrained crystal's, and the bare levels the strained film's.", "hse06_gap_eV": 0.29, "r2scan_rvv10_gap_without_spin_orbit_coupling_eV": 0.12, "spin_orbit_coupling_included": true, "bare_ionisation_energy_eV": 4.19, "bare_electron_affinity_eV": 3.9}, "fit": "4 cells of InAs(111)A on 3 of Al₂O₃(0001), with [1-10] along [10-10], in 58.6 Å² and 176 atoms; the film is strained by −4.5% and −4.5% in the plane and +3.0% along its normal", "values": {"valence_offset_eV": 4.16, "conduction_offset_eV": -3.74, "work_of_separation_J_per_m2": 1.07, "shortest_distance_across_A": 2.43, "interface_dipole_eV": 0.75, "alignment": "straddling (type I), with the lower conduction edge in InAs and the higher valence edge in InAs"}, "standard_errors": {}, "definitions": {"valence_offset_eV": "The film's valence edge less the substrate's.", "conduction_offset_eV": "The film's conduction edge less the substrate's.", "work_of_separation_J_per_m2": "The energy to part the interface into two relaxed slabs, with the film still strained.", "shortest_distance_across_A": "The shortest distance between an atom of the substrate and one of the film.", "interface_dipole_eV": "How far joining raises the film's levels against the substrate's, from where a common vacuum level puts them."}, "search": ["the learned potential PET-MAD, with D3's dispersion, relaxed 32 placings of 2 pairs of endings, and has a work of separation of 1.01 J/m² for this one", "Al₂O₃ ends, before relaxing and in one cell of its face, in Al, O₃ at 0.8 Å, Al at 1.7 Å, Al at 2.2 Å", "InAs(111)A is made neutral by a partly filled outer plane, and ends, before relaxing and in 4 cells of its face, in In₃, As₄ at 0.9 Å"], "other_endings": ["in the same DFT with InAs ending in As, In₄ at 2.6 Å, which ranks 0.78 J/m² behind: valence offset +1.40 eV, conduction offset −6.51 eV, dipole −1.24 eV and work of separation 0.38 J/m², with a bare ionisation energy of 4.96 eV for InAs and As–Al nearest across (its joined cell's furthest atom, of As, moved 2.50 Å; less sure, for next to no gap in the joined cell, states deep in a bare slab's gap, a rearranged joined cell and a rearranged bare slab)"], "bonding": "shortest distance across 2.43 Å (In–O, the film's atom first); contacts within 1.17 times their covalent radii and 0.7 Å of both atoms' shortest: In–O 3.4 per nm² at 2.43 Å, As–Al 1.7 per nm² at 2.45 Å", "structure": {"cell_A": [[0.0, 8.226, 0.0], [-7.124, -4.113, 0.0], [0.0, 0.0, 56.0]], "symbols": "Al O O O Al Al O O O Al Al O O O Al Al O O O Al Al O O O Al Al O O O Al Al O O O Al Al O O O Al Al O O O Al Al O O O Al Al O O O Al Al O O O Al Al O O O Al Al O O O Al Al O O O Al Al O O O Al Al O O O Al Al O O O Al Al O O O Al Al O O O Al Al O O O Al Al O O O Al Al O O O Al Al O O O Al In As As As As In In In In As As As As In In In In As As As As In In In In As As As As In In In In As As As As In In In In As As As As In In In In As As As As In In In", "substrate_atoms": 120, "positions_from_the_learned_potential_A": [[-4.75, 2.74, 7.27], [-3.95, 1.27, 7.46], [-3.87, 4.17, 7.46], [-1.68, 2.78, 7.46], [-2.37, 1.37, 8.35], [-7.12, 4.11, 8.61], [-3.11, 0.09, 9.61], [-0.9, 1.37, 9.61], [-3.11, 2.65, 9.61], [-4.75, 2.74, 10.48], [-2.37, 1.37, 10.94], [-4.02, 4.0, 11.79], [-6.2, 2.74, 11.79], [-4.02, 1.48, 11.79], [-2.37, 4.11, 12.62], [-4.75, 2.74, 13.11], [-3.1, 2.85, 13.95], [-5.67, 4.11, 13.95], [-0.73, 1.26, 13.95], [-2.37, 1.37, 14.78], [-4.75, 0.0, 15.27], [-1.65, 2.63, 16.1], [-3.83, 1.37, 16.1], [-1.65, 0.11, 16.1], [-4.75, 2.74, 16.94], [-2.37, 1.37, 17.42], [-5.48, 1.48, 18.26], [-3.29, 2.74, 18.26], [-5.48, 4.0, 18.26], [-2.39, 4.09, 19.12], [-4.75, 2.74, 19.6], [-4.01, 1.26, 20.41], [-3.83, 4.12, 20.41], [-1.64, 2.85, 20.46], [-2.43, 1.41, 21.48], [-4.76, 0.06, 21.75], [-3.15, 0.07, 22.53], [-0.86, 1.3, 22.64], [-3.14, 2.69, 22.6], [-4.75, 2.74, 23.37], [-7.12, -1.37, 7.27], [-6.32, -2.84, 7.46], [-6.25, 0.06, 7.46], [-4.05, -1.33, 7.46], [-4.75, 5.48, 8.35], [-2.37, 4.11, 8.61], [-5.49, 4.2, 9.61], [-3.27, 5.48, 9.61], [-5.49, -1.46, 9.61], [-7.12, -1.37, 10.48], [-4.75, -2.74, 10.94], [-6.4, -0.11, 11.79], [-1.45, 2.74, 11.79], [-6.4, -2.63, 11.79], [-4.75, -0.0, 12.62], [-7.12, -1.37, 13.11], [-5.48, -1.26, 13.95], [-0.92, 4.11, 13.95], [-3.1, 5.37, 13.95], [-4.75, 5.48, 14.78], [-7.12, 4.11, 15.27], [-4.02, -1.48, 16.1], [-6.2, -2.74, 16.1], [-4.02, 4.22, 16.1], [-0.0, 2.74, 16.94], [-4.75, 5.48, 17.42], [-0.73, 1.48, 18.26], [-5.67, -1.37, 18.26], [-0.73, 4.0, 18.26], [-4.76, 0.02, 19.12], [-7.12, -1.37, 19.6], [-6.4, -2.84, 20.46], [-6.21, -0.01, 20.47], [-3.93, -1.31, 20.5], [-4.76, 5.42, 21.49], [-7.06, 4.1, 21.74], [-5.51, 4.16, 22.6], [-3.23, 5.46, 22.53], [-5.44, -1.39, 22.65], [-7.12, -1.37, 23.14], [-2.37, -1.37, 7.27], [-1.57, 5.38, 7.46], [-1.5, 0.06, 7.46], [-6.43, 2.78, 7.46], [-7.12, 1.37, 8.35], [-4.75, -0.0, 8.61], [-0.74, 4.2, 9.61], [-5.65, 1.37, 9.61], [-0.74, 6.76, 9.61], [-2.37, 6.85, 10.48], [-0.0, 5.48, 10.94], [-1.65, -0.11, 11.79], [-3.83, -1.37, 11.79], [-1.65, 5.6, 11.79], [-0.0, 8.23, 12.62], [-2.37, 6.85, 13.11], [-0.73, 6.97, 13.95], [-3.29, -0.0, 13.95], [-5.48, 1.26, 13.95], [-0.0, 5.48, 14.78], [-2.37, 4.11, 15.27], [-6.4, 2.63, 16.1], [-1.45, 5.48, 16.1], [-6.4, 0.11, 16.1], [-2.37, 6.85, 16.94], [-7.12, 1.37, 17.42], [-3.1, 5.6, 18.26], [-0.92, 6.85, 18.26], [-3.1, -0.11, 18.26], [-7.1, 4.11, 19.12], [-2.37, -1.37, 19.44], [-1.65, 5.47, 20.5], [-1.54, -0.05, 20.49], [-6.4, 2.85, 20.41], [-7.06, 1.4, 21.48], [-2.42, 4.07, 21.74], [-0.82, 4.21, 22.64], [-5.6, 1.37, 22.6], [-0.74, 6.81, 22.53], [-2.37, 6.85, 21.94], [-1.2, 0.7, 48.73], [-0.06, 6.93, 47.15], [-0.06, 2.68, 47.15], [-3.49, 0.7, 47.15], [-3.58, 4.81, 47.57], [-4.7, 2.87, 46.29], [-4.69, -1.48, 46.29], [-1.2, 0.69, 45.81], [-1.35, 4.8, 46.29], [-4.75, 2.76, 43.6], [-4.75, -1.36, 43.6], [-1.19, 0.7, 43.32], [-1.19, 4.81, 43.6], [-2.38, 2.76, 42.54], [-2.38, -1.36, 42.54], [-5.94, -3.41, 42.54], [-5.94, 0.7, 42.54], [-2.38, 2.76, 39.92], [-2.38, -1.36, 39.92], [-5.94, -3.41, 39.92], [-5.94, 0.7, 39.92], [-0.01, 2.76, 38.92], [-0.01, 6.87, 38.92], [-3.57, 4.81, 38.92], [-3.57, 0.7, 38.92], [-0.01, 2.76, 36.3], [-0.01, 6.87, 36.3], [-3.57, 4.81, 36.3], [-3.57, 0.7, 36.3], [-4.76, -1.36, 35.3], [-4.76, 2.76, 35.3], [-1.19, 4.81, 35.3], [-1.19, 0.7, 35.3], [-4.75, -1.36, 32.67], [-4.75, 2.76, 32.67], [-1.19, 4.81, 32.67], [-1.19, 0.7, 32.67], [-2.38, -1.36, 31.68], [-2.38, 2.76, 31.68], [-5.94, 0.7, 31.68], [-5.94, -3.41, 31.68], [-2.37, -1.36, 29.0], [-2.42, 2.73, 29.08], [-5.93, 0.75, 29.08], [-5.89, 4.79, 29.08], [-7.1, 2.78, 28.0], [-7.12, -1.36, 28.27], [-3.59, 0.7, 28.0], [-3.54, 4.78, 28.0], [-6.73, 2.83, 25.41], [-7.12, -1.37, 25.59], [-3.82, 0.98, 25.41], [-3.68, 4.43, 25.4], [-4.55, -1.44, 24.9], [-1.35, 0.56, 24.9], [-1.21, 5.01, 24.91]], "relaxed_positions_A": [[-4.75, 2.74, 7.27], [-3.95, 1.27, 7.46], [-3.87, 4.17, 7.46], [-1.68, 2.78, 7.46], [-2.37, 1.37, 8.35], [-7.12, 4.11, 8.61], [-3.11, 0.09, 9.61], [-0.9, 1.37, 9.61], [-3.11, 2.65, 9.61], [-4.75, 2.74, 10.48], [-2.37, 1.37, 10.94], [-4.02, 4.0, 11.79], [-6.2, 2.74, 11.79], [-4.02, 1.48, 11.79], [-2.37, 4.11, 12.62], [-4.75, 2.74, 13.11], [-3.1, 2.85, 13.95], [-5.67, 4.11, 13.95], [-0.73, 1.26, 13.95], [-2.37, 1.37, 14.78], [-4.75, 0.0, 15.27], [-1.65, 2.63, 16.1], [-3.83, 1.37, 16.1], [-1.65, 0.11, 16.1], [-4.75, 2.74, 16.94], [-2.37, 1.37, 17.42], [-5.48, 1.48, 18.26], [-3.29, 2.74, 18.26], [-5.48, 4.0, 18.26], [-2.39, 4.09, 19.12], [-4.75, 2.74, 19.61], [-4.01, 1.26, 20.41], [-3.83, 4.12, 20.41], [-1.64, 2.85, 20.46], [-2.42, 1.41, 21.49], [-4.76, 0.06, 21.75], [-3.15, 0.07, 22.53], [-0.86, 1.31, 22.64], [-3.14, 2.69, 22.6], [-4.75, 2.74, 23.38], [-7.12, -1.37, 7.27], [-6.32, -2.84, 7.46], [-6.25, 0.06, 7.46], [-4.05, -1.33, 7.46], [-4.75, 5.48, 8.35], [-2.37, 4.11, 8.61], [-5.49, 4.2, 9.61], [-3.27, 5.48, 9.61], [-5.49, -1.46, 9.61], [-7.12, -1.37, 10.48], [-4.75, -2.74, 10.94], [-6.4, -0.11, 11.79], [-1.45, 2.74, 11.79], [-6.4, -2.63, 11.79], [-4.75, 0.0, 12.62], [-7.12, -1.37, 13.11], [-5.48, -1.26, 13.95], [-0.92, 4.11, 13.95], [-3.1, 5.37, 13.95], [-4.75, 5.48, 14.78], [-7.12, 4.11, 15.27], [-4.02, -1.48, 16.1], [-6.2, -2.74, 16.1], [-4.02, 4.22, 16.1], [0.0, 2.74, 16.94], [-4.75, 5.48, 17.42], [-0.73, 1.48, 18.26], [-5.67, -1.37, 18.26], [-0.73, 4.0, 18.26], [-4.76, 0.02, 19.13], [-7.12, -1.37, 19.61], [-6.4, -2.85, 20.46], [-6.21, -0.01, 20.46], [-3.93, -1.31, 20.5], [-4.76, 5.42, 21.49], [-7.06, 4.1, 21.75], [-5.51, 4.16, 22.6], [-3.23, 5.47, 22.54], [-5.45, -1.4, 22.64], [-7.12, -1.37, 23.15], [-2.37, -1.37, 7.27], [-1.57, 5.38, 7.46], [-1.5, 0.06, 7.46], [-6.43, 2.78, 7.46], [-7.12, 1.37, 8.35], [-4.75, -0.0, 8.61], [-0.74, 4.2, 9.61], [-5.65, 1.37, 9.61], [-0.74, 6.76, 9.61], [-2.37, 6.85, 10.48], [-0.0, 5.48, 10.94], [-1.65, -0.11, 11.79], [-3.83, -1.37, 11.79], [-1.65, 5.6, 11.79], [0.0, 8.23, 12.62], [-2.37, 6.85, 13.11], [-0.73, 6.97, 13.95], [-3.29, 0.0, 13.95], [-5.48, 1.26, 13.95], [0.0, 5.48, 14.78], [-2.37, 4.11, 15.27], [-6.4, 2.63, 16.1], [-1.45, 5.48, 16.1], [-6.4, 0.11, 16.1], [-2.37, 6.85, 16.94], [-7.12, 1.37, 17.42], [-3.1, 5.6, 18.26], [-0.92, 6.85, 18.26], [-3.1, -0.11, 18.26], [-7.1, 4.11, 19.12], [-2.37, -1.37, 19.45], [-1.65, 5.47, 20.5], [-1.54, -0.05, 20.49], [-6.4, 2.85, 20.41], [-7.06, 1.4, 21.49], [-2.42, 4.07, 21.75], [-0.82, 4.21, 22.64], [-5.6, 1.38, 22.61], [-0.74, 6.81, 22.53], [-2.37, 6.86, 21.95], [-1.19, 0.69, 48.76], [-0.05, 6.92, 47.19], [-0.05, 2.68, 47.18], [-3.49, 0.69, 47.18], [-3.57, 4.8, 47.61], [-4.69, 2.87, 46.32], [-4.69, -1.48, 46.32], [-1.19, 0.69, 45.85], [-1.34, 4.8, 46.32], [-4.75, 2.75, 43.63], [-4.75, -1.36, 43.63], [-1.18, 0.7, 43.36], [-1.19, 4.81, 43.63], [-2.37, 2.75, 42.57], [-2.37, -1.36, 42.57], [-5.93, -3.42, 42.57], [-5.93, 0.7, 42.57], [-2.37, 2.75, 39.95], [-2.37, -1.36, 39.95], [-5.93, -3.42, 39.95], [-5.93, 0.7, 39.95], [0.0, 2.75, 38.95], [0.0, 6.87, 38.95], [-3.56, 4.81, 38.95], [-3.56, 0.7, 38.95], [0.0, 2.75, 36.33], [0.0, 6.87, 36.33], [-3.56, 4.81, 36.33], [-3.56, 0.7, 36.33], [-4.75, -1.36, 35.33], [-4.75, 2.75, 35.33], [-1.19, 4.81, 35.33], [-1.19, 0.7, 35.33], [-4.75, -1.36, 32.71], [-4.75, 2.75, 32.71], [-1.18, 4.81, 32.71], [-1.18, 0.7, 32.71], [-2.37, -1.36, 31.71], [-2.37, 2.75, 31.71], [-5.93, 0.7, 31.71], [-5.93, -3.42, 31.71], [-2.39, -1.39, 29.03], [-2.41, 2.7, 29.11], [-5.94, 0.76, 29.11], [-5.9, 4.78, 29.11], [-7.13, 2.79, 28.02], [-7.11, -1.35, 28.3], [-3.6, 0.67, 28.02], [-3.55, 4.74, 28.03], [-6.77, 2.86, 25.42], [-7.1, -1.36, 25.6], [-3.83, 0.95, 25.42], [-3.69, 4.36, 25.42], [-4.52, -1.49, 24.88], [-1.37, 0.58, 24.9], [-1.23, 5.02, 24.9]], "largest_force_eV_per_A": 0.046}, "notes_on_the_results": {"warnings": ["Alone, the slab of InAs has states deep in its gap, as a face that isn't fully reconstructed does. Its bare levels, the dipole and the work may therefore be far from a real surface's, and so may the line-up where the crystals hardly bond.", "r²SCAN all but closes InAs's gap, so its edges are less sure.", "The joined cell has next to no gap in r²SCAN, so the offsets depend on how the states there are filled.", "The joined cell has rearranged, moving an atom of Al in Al₂O₃ by 1.5 Å, and another search could end elsewhere."]}, "run_times": ["structure search with the learned potential PET-MAD and D3 (176 atoms): 487 s on 16 vCPUs (AMD EPYC).", "r²SCAN+rVV10 potentials and edges of a bulk crystal in our DFT code, 2 runs (2 to 10 atoms): 4 to 8 s each on 16 vCPUs (AMD EPYC).", "HSE06 band edges of a bulk crystal in our DFT code, 2 runs (2 to 10 atoms): 6 to 20 s each on 16 vCPUs (AMD EPYC, Intel Xeon).", "r²SCAN+rVV10 relaxation of a slab in our DFT code, 5 runs (56 to 176 atoms): 50 to 425 s each on 16 vCPUs (AMD EPYC).", "r²SCAN+rVV10 single point of a slab in our DFT code, 5 runs (56 to 176 atoms): 61 to 397 s each on 16 vCPUs (AMD EPYC)."]}